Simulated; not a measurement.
{"formula": "Mg2GaO2(BO3)", "space_group": "Pbam", "property": "dielectric response", "method": {"name": "r²SCAN perturbation theory, at 0 K", "program": "dft", "known_error": "In our tests against measurements, in r²SCAN, electronic permittivities of main-group and closed-shell compounds were typically 4% too high (65 crystals), and static ones under 20 were 4% off (85, mostly measured at room temperature)."}, "notes": ["The indices and the reflectance, at normal incidence, hold well below the gap and above the vibrations, and the polarisability is by Clausius and Mossotti's relation. A single permittivity is a mean over directions, and the single index and the reflectance follow from the mean electronic permittivity. The principal indices are listed lowest first, and the birefringence is their spread.", "Tensors have x along a and y in the plane of a and b, and a Born tensor is that of the atom at its site's listed position, with a row for each direction of the field. An element's sites are numbered in the structure's order.", "The listed frequencies are harmonic, at Γ and transverse, with each degenerate set given once. Stability away from Γ wasn't calculated.", "The remaining notes are on the crystal's structure and ground state.", "The gap in r²SCAN is typically 20 to 30% too narrow, by our tests."], "values": {"static_permittivity": 9.05, "electronic_permittivity": 3.12, "ionic_permittivity": 5.93, "refractive_index": 1.77, "principal_refractive_indices": [1.761, 1.765, 1.773], "birefringence": 0.012, "reflectance_below_the_gap": 0.077, "electronic_polarisability_Å3_per_formula_unit": 8.29, "static_permittivity_tensor": [[8.34, 0, 0], [0, 9.65, 0], [0, 0, 9.17]], "electronic_permittivity_tensor": [[3.1, 0, 0], [0, 3.14, 0], [0, 0, 3.11]], "born_charges_e": [{"site": "Mg1", "mean": 2.09, "tensor": [[2.39, 0.19, 0], [-0.09, 1.89, 0], [0, 0, 2.0]]}, {"site": "Mg2", "mean": 2.13, "tensor": [[2.23, 0.08, 0], [0.11, 2.09, 0], [0, 0, 2.06]]}, {"site": "Mg3", "mean": 2.1, "tensor": [[2.31, -0.07, 0], [0.02, 1.98, 0], [0, 0, 2.0]]}, {"site": "Ga", "mean": 3.1, "tensor": [[2.65, 0.07, 0], [0.32, 3.15, 0], [0, 0, 3.5]]}, {"site": "B", "mean": 2.12, "tensor": [[2.53, -0.01, 0], [-0.07, 2.95, 0], [0, 0, 0.87]]}, {"site": "O1", "mean": -1.91, "tensor": [[-1.89, 0.1, 0], [0.1, -1.71, 0], [0, 0, -2.13]]}, {"site": "O2", "mean": -2.01, "tensor": [[-2.01, -0.2, 0], [-0.17, -1.68, 0], [0, 0, -2.35]]}, {"site": "O3", "mean": -1.77, "tensor": [[-2.45, -0.01, 0], [-0.02, -1.54, 0], [0, 0, -1.3]]}, {"site": "O4", "mean": -1.87, "tensor": [[-1.73, 0.26, 0], [0.4, -2.57, 0], [0, 0, -1.3]]}, {"site": "O5", "mean": -1.86, "tensor": [[-1.73, -0.3, 0], [-0.28, -2.56, 0], [0, 0, -1.3]]}], "infrared_active_frequencies_cm-1": [140, 142, 155, 161, 200, 210, 227, 233, 235, 262, 284, 304, 311, 332, 356, 356, 360, 363, 372, 379, 389, 392, 394, 412, 417, 452, 460, 461, 469, 494, 498, 506, 562, 585, 635, 644, 658, 672, 675, 703, 711, 960, 963, 1244, 1278, 1338, 1344], "permittivity_that_each_adds": [0.05, 0.15, 0.02, 0.41, 0.06, 0.0, 0.01, 0.01, 0.08, 0.12, 0.06, 0.37, 0.04, 1.01, 0.04, 0.01, 0.04, 0.29, 0.15, 0.23, 0.06, 0.33, 0.08, 0.67, 0.0, 0.0, 0.04, 0.54, 0.35, 0.03, 0.12, 0.04, 0.13, 0.0, 0.01, 0.0, 0.0, 0.01, 0.0, 0.1, 0.0, 0.0, 0.0, 0.16, 0.05, 0.06, 0.0], "other_optical_frequencies_cm-1": [81, 99, 111, 126, 146, 164, 164, 165, 175, 199, 229, 233, 233, 258, 265, 271, 277, 287, 296, 299, 329, 330, 332, 340, 341, 346, 353, 357, 363, 367, 386, 388, 395, 398, 429, 454, 457, 460, 464, 509, 530, 557, 612, 616, 640, 656, 660, 674, 675, 702, 702, 703, 957, 958, 1250, 1333, 1334, 1376], "highest_polar_longitudinal_frequency_cm-1": 1403}, "structure": {"cell": {"a": 9.226, "b": 12.252, "c": 2.969}, "sites": [["Mg", "2a", 0, 0, 0], ["Mg", "2d", 0, 0.5, 0.5], ["Mg", "4g", 0.0012, 0.2812, 0], ["Ga", "4h", 0.2392, 0.1159, 0.5], ["B", "4h", 0.2278, 0.8601, 0.5], ["O", "4g", 0.1104, 0.1431, 0], ["O", "4g", 0.1199, 0.577, 0], ["O", "4h", 0.1238, 0.358, 0.5], ["O", "4h", 0.1502, 0.9568, 0.5], ["O", "4h", 0.1515, 0.7622, 0.5]], "relaxed_in": "r²SCAN", "starting_structure": "a guess, made by putting other elements into another crystal's structure, and relaxing or resizing it with learned potentials"}, "ground_state": {"method": "r²SCAN", "program": "dft", "energy_above_hull_meV_per_atom": 0, "magnetic_order": "none"}, "notes_on_the_results": {"notes": ["Of the 5.93 that the ions add to the mean permittivity, 1.01 comes from the vibration at 332 cm⁻¹ (kinetic energy 56% Mg and 34% O), 0.67 from that at 412 cm⁻¹ (67% Mg and 28% O) and 0.54 from that at 461 cm⁻¹ (85% O and 11% Ga). The lowest vibration that adds 0.1 or more is at 142 cm⁻¹ (39% Mg, 35% O and 25% Ga), and adds 0.15. The polar vibrations' mean frequency, weighted by what each adds and taken over inverse squares, is 308 cm⁻¹.", "The lowest optical vibration's kinetic energy is 43% Ga, 34% O and 22% Mg, and the highest one's 71% B and 29% O.", "The structure's symmetry forbids piezoelectricity."]}, "run_times": {"this_property": ["r²SCAN DFPT Γ-point phonons, permittivity and Born charges with their ground state (36 atoms, 28 k-points, further k-points of its own for the field's response): 2.3 min on 16 vCPUs (Intel Xeon)."]}}